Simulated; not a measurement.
{"formula": "Ca2Mg3Ga", "space_group": "Cm", "property": "orbital make-up of the electronic states", "method": {"name": "r²SCAN, with Löwdin's projections of the states", "program": "our DFT code", "known_error": "In our tests on 61 crystals, our DFT code and VASP agreed within 0.05 eV on a centre and 1 point on a share nine times in ten, but another choice of orbitals often changes a share by 10 to 60% of itself, and typically moves a centre by 0.1 eV, or by 0.3 for an early metal's d and 0.7 for a metal's p."}, "notes": ["Our DFT code projects the states on free atoms' orbitals, made orthogonal by Löwdin's method, and our own script averages over energy, so counts and shares are approximate.", "A shell's centre is the mean energy of the middle 80% of its filled states, over all its element's atoms, and its marks are the means around their 10% and 90% points. Its count includes its share of the bonds, so a formally empty shell has one too.", "Energies are from the Fermi level, and states are counted down to −17 eV. A shell may have gaps between its marks, so its centre is a mean and needn't be a level. Weight in a distant band can pull a mark far out, and the centre too.", "Densities of states are of both spins, and are converged to about 5%, except beside narrow peaks and in dips. Those at the Fermi level are averaged over about 0.1 eV, so beside a steep edge they take in its tail.", "The empty d shell of Ca is projected on for the shares, and not for the counts.", "The d shell of Ca is wide enough to take in part of the neighbours' states, so its weight at the Fermi level can be too high."], "caution": "Some of these results are doubtful; see the notes after them.", "structure": {"cell": {"a": 11.252, "b": 4.773, "c": 7.751, "beta": 128.89}, "sites": [["Ca", "2a", 0, 0, 0], ["Ca", "2a", 0.1211, 0, 0.6242], ["Mg", "2a", 0.3733, 0, 0.1953], ["Mg", "2a", 0.4189, 0, 0.6288], ["Mg", "2a", 0.7268, 0, 0.3773], ["Ga", "2a", 0.7157, 0, 0.001]], "relaxed_in": "r²SCAN", "starting_structure": "a guess, made by putting other elements into another crystal's structure, and relaxing or resizing it with learned potentials"}, "values": {"filled_shells": {"Ga 4s": {"electrons_per_atom": 1.7, "centre_eV": -5.97, "lower_mark_eV": -7.0, "upper_mark_eV": -2.4}, "Ga 4p": {"electrons_per_atom": 3.8, "centre_eV": -1.58, "lower_mark_eV": -3.6, "upper_mark_eV": -0.3}}, "states_at_the_fermi_level_per_eV_per_atom": 0.47, "mean_states_per_eV_per_atom_in_ranges_from_the_fermi_level": {"−1.5 to 0 eV": 0.55, "−0.3 to 0 eV": 0.58, "0 to 0.3 eV": 0.44, "0 to 1.5 eV": 0.57}, "shares_at_the_fermi_level_percent": {"Ca 3d": 36, "Ga 4p": 19, "Ga 4s": 1, "the rest": 44}, "states_at_the_fermi_level_per_eV_per_atom_of_its_element": {"Ca 3d": 0.5, "Ga 4s": 0.026, "Ga 4p": 0.53}}, "ground_state": {"method": "r²SCAN", "program": "our DFT code", "energy_above_hull_meV_per_atom": 77, "magnetic_order": "none"}, "notes_on_the_results": {"notes": ["Within 1.5 eV of the Fermi level the density of states, per eV and atom and averaged over about 0.1 eV, is highest (0.73) at +0.60 eV. Within 1.5 eV of the Fermi level it is lowest (0.42) at −1.35 eV.", "The rest of the states lies in shells that aren't named, such as most elements' outer s, or in no orbital, as between the atoms. At the Fermi level it is so large that the named shells are a poor description. Most metals' empty p shells aren't projected on, so their neighbours' counts and shares take in part of that weight."]}, "run_times": {"this_property": ["Our DFT code, r²SCAN single point with density of states, 2 runs (6 atoms, 9×9×9 k-mesh, 16×16×16 k-mesh for the density of states): 43 to 50 s each on 16 vCPUs (AMD EPYC).", "Of these, the runs added for the analysis of the shells (methods run: r²SCAN) used 11 vCPU-minutes.", "Of these, the runs added for the analysis of the Fermi level (methods run: r²SCAN) used 13 vCPU-minutes.", "A calculation may also rest on runs that weren't added for it."]}}